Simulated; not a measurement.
{"material": "Pna2₁ CdP₂(100) on P6₃mc BeO(10-10)", "family": "junctions of semiconductors and insulators", "design": {"substrate": "BeO", "film": "CdP2", "fit": 1}, "method": "One abrupt interface between two stoichiometric slabs in vacuum, at 0 K, with the film strained to the substrate. Indices are on the axes of each space group's standard setting. Each crystal was relaxed beforehand in r²SCAN+rVV10 in VASP. The learned potential PET-MAD ranked its faces and endings, and with D3 chose the arrangement, and but for magnetic metals and some other magnets set the film's thinning and inner displacements and each slab's far face, which DFT holds as they are. r²SCAN+rVV10 in our DFT code (PAW, 480 eV, dipole correction) relaxed up to 6 Å on each side of the interface, and the same atoms of each slab alone, for up to three pairs of endings. The values are those of the pair with the highest work of separation less the cost of its two cuts, which is the potential's less what the bare slabs gain in DFT. Band edges are those of the unstrained bulk crystals in HSE06, plus any spin–orbit shift from r²SCAN in VASP, lined up by the atoms' potentials in each slab's middle, and followed to the interface along any field there.", "check_against_measurements": {"summary": "The valence offsets were compared with published measurements on 103 pairs, whatever face was measured, and the conduction offsets on 40, many of them derived from measured gaps. They were 0.91 and 0.93 eV off (root mean square). Half of the valence offsets were within 0.38 eV, but 19 missed by over 1 eV, and the worst by 3.9 eV. Sorted afterwards, those with a face that is said to be made neutral by a partly filled plane, or with a warning of a field, did no better than predicting no change, and those with a gap of over 6 eV were about 1.2 eV off. The work and the dipole are unchecked. About a fifth of the library was added after this comparison: most of its magnets, ordered alloys and semimetals, every crystal of over 24 atoms, and those with Pr, Nd or a noble gas.", "properties": {"valence offset": {"bar": "missed, with a mean error in a change of 0.92 eV, against a bar of 0.35 and 1.76 for predicting no change", "least_change_taken_as_resolved": "0.95 eV"}, "conduction offset": {"bar": "missed, with a mean error in a change of 0.70 eV, against a bar of 0.35 and 1.42 for predicting no change", "least_change_taken_as_resolved": "0.95 eV"}}}, "warnings": ["Nothing tests how far the two crystals would react in time, or whether this interface could be grown. Other faces, endings or oxygen contents can give very different values."], "substrate": {"formula": "BeO", "space_group": "P6_3mc", "lattice_lengths_A": [2.689, 2.689, 4.366], "face": "(10-10)", "cells_in_the_ending": 1, "outer_planes_before_relaxing": "BeO, BeO at 0.8 Å, BeO at 2.3 Å", "on_the_relaxed_bare_face": "each element's outermost atom lies at a depth of 0.0 Å for O and 0.2 Å for Be", "hse06_gap_eV": 9.59, "r2scan_rvv10_gap_without_spin_orbit_coupling_eV": 8.51, "spin_orbit_coupling_included": false, "bare_ionisation_energy_eV": 8.48, "bare_electron_affinity_eV": -1.11}, "film": {"formula": "CdP2", "space_group": "Pna2_1", "lattice_lengths_A": [9.919, 5.402, 5.17], "face": "(100)", "cells_in_the_ending": 1, "outer_planes_before_relaxing": "Cd, P at 0.3 Å, P₂ at 1.5 Å, P at 2.7 Å", "on_the_relaxed_bare_face": "each element's outermost atom lies at a depth of 0.0 Å for P and 0.3 Å for Cd", "note": "The lattice lengths are the unstrained crystal's, and the bare levels the strained film's.", "hse06_gap_eV": 2.12, "r2scan_rvv10_gap_without_spin_orbit_coupling_eV": 1.6, "spin_orbit_coupling_included": true, "bare_ionisation_energy_eV": 5.04, "bare_electron_affinity_eV": 2.92}, "fit": "3 cells of CdP₂(100) on 7 of BeO(10-10), with [001] along [1-21-3], in 82.2 Å² and 268 atoms; the film is strained by +0.2% and −2.2% in the plane and +1.0% along its normal", "values": {"valence_offset_eV": 3.58, "conduction_offset_eV": -3.9, "work_of_separation_J_per_m2": 0.43, "shortest_distance_across_A": 2.5, "interface_dipole_eV": 0.14, "alignment": "straddling (type I), with the lower conduction edge in CdP₂ and the higher valence edge in CdP₂"}, "standard_errors": {}, "definitions": {"valence_offset_eV": "The film's valence edge less the substrate's.", "conduction_offset_eV": "The film's conduction edge less the substrate's.", "work_of_separation_J_per_m2": "The energy to part the interface into two relaxed slabs, with the film still strained.", "shortest_distance_across_A": "The shortest distance between an atom of the substrate and one of the film.", "interface_dipole_eV": "How far joining raises the film's levels against the substrate's, from where a common vacuum level puts them."}, "search": ["the learned potential PET-MAD, with D3's dispersion, relaxed 32 placings, and has a work of separation of 0.58 J/m² for this one", "BeO ends, before relaxing and in one cell of its face, in BeO, BeO at 0.8 Å, BeO at 2.3 Å", "CdP₂ ends, before relaxing and in one cell of its face, in Cd, P at 0.3 Å, P₂ at 1.5 Å, P at 2.7 Å"], "other_endings": [], "bonding": "shortest distance across 2.50 Å (Cd–O, the film's atom first); contacts within 1.17 times their covalent radii and 0.7 Å of both atoms' shortest: none", "structure": {"cell_A": [[2.689, 4.366, 0.0], [-13.443, 8.732, 0.0], [0.0, 0.0, 48.0]], "symbols": "Be O Be O Be O Be O Be O Be O Be O Be O Be O Be O Be O Be O Be O Be O Be O Be O Be O Be O Be O Be O Be O Be O Be O Be O Be O Be O Be O Be O Be O Be O Be O Be O Be O Be O Be O Be O Be O Be O Be O Be O Be O Be O Be O Be O Be O Be O Be O Be O Be O Be O Be O Be O Be O Be O Be O Be O Be O Be O Be O Be O Be O Be O Be O Be O Be O Be O Be O Be O Be O Be O Be O Be O Be O Be O Be O Be O Be O Be O Be O Be O Be O Be O Be O Be O Be O Be O Be O Be O Be O Be O Be O Be O Be O Be O Be O Be O Be O Be O Cd P P P P Cd Cd P P P P Cd Cd P P P P Cd Cd P P P P Cd Cd P P P P Cd Cd P P P P Cd Cd P P P P Cd Cd P P P P Cd Cd P P P P Cd Cd P P P P Cd Cd P P P P Cd Cd P P P P Cd", "substrate_atoms": 196, "positions_from_the_learned_potential_A": [[-10.76, 8.59, 6.88], [-10.76, 7.11, 6.66], [-9.41, 10.93, 7.3], [-9.41, 9.27, 7.36], [-12.1, 8.72, 8.98], [-9.41, 11.45, 8.95], [-8.07, 10.93, 9.71], [-8.07, 9.27, 9.71], [-10.75, 8.73, 11.27], [-10.75, 7.08, 11.27], [-9.41, 10.92, 12.04], [-9.41, 9.27, 12.04], [-12.1, 8.73, 13.6], [-9.41, 11.45, 13.6], [-8.07, 10.92, 14.37], [-8.07, 9.27, 14.37], [-10.75, 8.73, 15.92], [-10.75, 7.08, 15.92], [-9.41, 10.92, 16.7], [-9.41, 9.27, 16.7], [-12.1, 8.75, 18.24], [-9.4, 11.46, 18.27], [-10.75, 10.91, 18.95], [-10.73, 9.27, 19.01], [-10.76, 8.76, 20.6], [-10.73, 7.1, 20.65], [-9.4, 10.83, 21.05], [-9.44, 9.33, 21.39], [-8.07, 8.59, 6.88], [-8.07, 7.11, 6.66], [-9.41, 6.56, 7.3], [-6.72, 9.27, 7.36], [-9.41, 8.72, 8.98], [-9.41, 7.09, 8.95], [-8.07, 6.56, 9.71], [-5.38, 9.27, 9.71], [-8.07, 8.73, 11.27], [-8.07, 7.08, 11.27], [-9.41, 6.55, 12.04], [-6.72, 9.27, 12.04], [-9.41, 8.73, 13.6], [-9.41, 7.08, 13.6], [-8.07, 6.55, 14.37], [-5.38, 9.27, 14.37], [-8.07, 8.73, 15.92], [-8.07, 7.08, 15.92], [-9.41, 6.55, 16.7], [-6.72, 9.27, 16.7], [-9.4, 8.74, 18.24], [-9.41, 7.09, 18.26], [-8.05, 10.9, 18.98], [-8.08, 9.27, 19.04], [-8.06, 8.73, 20.65], [-8.09, 7.08, 20.59], [-9.39, 6.39, 21.23], [-6.73, 9.24, 21.29], [-5.38, 4.23, 6.88], [-2.69, 7.11, 6.66], [-4.03, 6.56, 7.3], [-4.04, 4.9, 7.36], [-4.03, 8.72, 8.98], [-4.03, 7.09, 8.95], [-2.69, 6.56, 9.71], [-2.69, 4.9, 9.71], [-5.38, 4.37, 11.27], [-2.69, 7.08, 11.27], [-4.03, 6.55, 12.04], [-4.03, 4.9, 12.04], [-4.03, 8.73, 13.6], [-4.03, 7.08, 13.6], [-2.69, 6.55, 14.37], [-2.69, 4.9, 14.37], [-5.38, 4.37, 15.92], [-2.69, 7.08, 15.92], [-4.03, 6.55, 16.7], [-4.03, 4.9, 16.7], [-6.72, 4.37, 18.25], [-4.03, 7.08, 18.27], [-5.38, 6.52, 18.96], [-5.38, 4.9, 19.02], [-5.37, 4.38, 20.65], [-2.67, 7.09, 20.62], [-4.01, 6.42, 21.04], [-4.03, 4.94, 21.31], [-5.38, 8.59, 6.88], [-5.38, 7.11, 6.66], [-6.72, 6.56, 7.3], [-6.72, 4.9, 7.36], [-6.72, 8.72, 8.98], [-6.72, 7.09, 8.95], [-5.38, 6.56, 9.71], [-5.38, 4.9, 9.71], [-5.38, 8.73, 11.27], [-5.38, 7.08, 11.27], [-6.72, 6.55, 12.04], [-6.72, 4.9, 12.04], [-6.72, 8.73, 13.6], [-6.72, 7.08, 13.6], [-5.38, 6.55, 14.37], [-5.38, 4.9, 14.37], [-5.38, 8.73, 15.92], [-5.38, 7.08, 15.92], [-6.72, 6.55, 16.7], [-6.72, 4.9, 16.7], [-6.72, 8.74, 18.25], [-6.73, 7.09, 18.27], [-8.08, 6.53, 18.98], [-5.38, 9.26, 19.02], [-5.38, 8.74, 20.64], [-5.38, 7.09, 20.62], [-6.75, 6.41, 21.03], [-6.72, 4.93, 21.3], [-2.69, 4.23, 6.88], [-2.69, 2.74, 6.66], [-1.35, 6.56, 7.3], [-1.35, 4.9, 7.36], [-4.03, 4.35, 8.98], [-4.03, 2.72, 8.95], [-2.69, 2.19, 9.71], [-0.0, 4.9, 9.71], [-2.69, 4.37, 11.27], [-2.69, 2.72, 11.27], [-1.34, 6.55, 12.04], [-1.34, 4.9, 12.04], [-4.03, 4.37, 13.6], [-4.03, 2.72, 13.6], [-2.69, 2.18, 14.37], [-0.0, 4.9, 14.37], [-2.69, 4.37, 15.92], [-2.69, 2.72, 15.92], [-1.34, 6.55, 16.7], [-1.34, 4.9, 16.7], [-4.03, 4.38, 18.25], [-4.03, 2.73, 18.26], [-2.67, 6.54, 19.0], [-2.68, 4.91, 19.04], [-2.69, 4.39, 20.65], [-2.7, 2.73, 20.62], [-1.34, 6.5, 21.33], [-1.33, 4.91, 21.41], [-10.76, 12.96, 6.88], [-10.76, 11.48, 6.66], [1.34, 2.2, 7.3], [-12.1, 9.27, 7.36], [1.34, 4.35, 8.98], [1.34, 2.72, 8.95], [-10.76, 10.93, 9.71], [-10.75, 9.27, 9.71], [-10.75, 13.1, 11.27], [-10.75, 11.45, 11.27], [-12.1, 10.92, 12.04], [-12.1, 9.27, 12.04], [1.34, 4.37, 13.6], [1.34, 2.72, 13.6], [-10.75, 10.92, 14.37], [-10.75, 9.27, 14.37], [-10.75, 13.1, 15.92], [-10.75, 11.45, 15.92], [-12.1, 10.92, 16.7], [-12.1, 9.27, 16.7], [1.34, 4.38, 18.24], [1.34, 2.72, 18.26], [-0.01, 2.17, 18.95], [-0.01, 0.55, 19.0], [-0.0, 0.04, 20.61], [-10.74, 11.48, 20.59], [-12.1, 10.83, 21.02], [-12.09, 9.34, 21.2], [-0.0, 4.23, 6.88], [-0.0, 2.74, 6.66], [-1.35, 2.2, 7.3], [1.34, 4.9, 7.36], [-1.34, 4.35, 8.98], [-1.35, 2.72, 8.95], [-0.0, 2.19, 9.71], [-0.0, 0.54, 9.71], [-0.0, 4.37, 11.27], [-0.0, 2.72, 11.27], [-1.34, 2.18, 12.04], [1.34, 4.9, 12.04], [-1.34, 4.37, 13.6], [-1.34, 2.72, 13.6], [-0.0, 2.18, 14.37], [-0.0, 0.53, 14.37], [-0.0, 4.37, 15.92], [-0.0, 2.72, 15.92], [-1.34, 2.18, 16.7], [1.34, 4.9, 16.7], [-1.35, 4.38, 18.25], [-1.35, 2.72, 18.26], [-2.71, 2.18, 18.99], [-0.01, 4.91, 19.03], [0.0, 4.4, 20.62], [-0.02, 2.75, 20.6], [-1.35, 2.03, 21.02], [1.34, 4.93, 21.28], [-2.26, 7.24, 41.06], [-4.75, 6.76, 41.34], [-5.29, 8.41, 40.04], [-4.58, 5.09, 39.89], [-6.43, 4.96, 38.77], [-7.01, 7.44, 38.4], [-3.44, 8.2, 36.54], [-2.83, 5.69, 36.17], [-5.48, 8.65, 35.02], [-4.42, 4.86, 34.92], [-8.16, 6.1, 33.78], [-5.65, 6.61, 33.44], [-2.06, 7.33, 31.5], [-4.57, 6.83, 31.16], [-5.32, 8.5, 30.02], [-4.59, 5.01, 29.92], [-6.41, 4.96, 28.77], [-7.02, 7.47, 28.4], [-3.44, 8.18, 26.49], [-2.86, 5.66, 26.14], [-5.48, 8.75, 24.97], [-4.39, 4.74, 24.83], [-8.34, 6.24, 23.71], [-5.83, 6.51, 23.78], [-6.75, 10.15, 41.06], [-9.23, 9.67, 41.34], [-9.77, 11.32, 40.04], [-9.06, 8.0, 39.89], [-10.91, 7.87, 38.77], [-11.5, 10.35, 38.4], [-7.92, 11.11, 36.54], [-7.31, 8.6, 36.17], [-9.97, 11.56, 35.02], [-8.9, 7.78, 34.92], [-12.64, 9.01, 33.78], [-10.13, 9.52, 33.44], [-6.55, 10.24, 31.5], [-9.05, 9.74, 31.16], [-9.8, 11.41, 30.02], [-9.07, 7.92, 29.92], [-10.89, 7.87, 28.77], [-11.5, 10.38, 28.4], [-7.91, 11.06, 26.59], [-7.24, 8.64, 26.21], [-9.97, 11.54, 25.15], [-8.89, 7.79, 25.05], [-12.67, 8.85, 23.79], [-10.17, 9.43, 23.63], [2.22, 4.33, 41.06], [-0.27, 3.85, 41.34], [-0.8, 5.5, 40.04], [-0.1, 2.17, 39.89], [-1.95, 2.05, 38.77], [-2.53, 4.53, 38.4], [1.04, 5.29, 36.54], [1.65, 2.78, 36.17], [-1.0, 5.74, 35.02], [0.06, 1.95, 34.92], [-3.67, 3.19, 33.78], [-1.17, 3.7, 33.44], [2.42, 4.42, 31.5], [-0.09, 3.92, 31.16], [-0.83, 5.59, 30.02], [-0.1, 2.1, 29.92], [-1.93, 2.05, 28.77], [-2.54, 4.56, 28.4], [1.1, 5.27, 26.52], [1.59, 2.76, 26.19], [-0.97, 5.79, 25.09], [0.08, 1.89, 24.82], [-3.71, 3.05, 23.64], [-1.23, 3.83, 23.53]], "relaxed_positions_A": [[-10.76, 8.59, 6.88], [-10.76, 7.11, 6.66], [-9.41, 10.93, 7.3], [-9.41, 9.27, 7.36], [-12.1, 8.72, 8.98], [-9.41, 11.45, 8.95], [-8.07, 10.93, 9.71], [-8.07, 9.27, 9.71], [-10.75, 8.73, 11.27], [-10.75, 7.08, 11.27], [-9.41, 10.92, 12.04], [-9.41, 9.27, 12.04], [-12.1, 8.73, 13.6], [-9.41, 11.45, 13.6], [-8.07, 10.92, 14.37], [-8.07, 9.27, 14.37], [-10.75, 8.73, 15.92], [-10.75, 7.08, 15.92], [-9.41, 10.92, 16.7], [-9.41, 9.27, 16.7], [-12.1, 8.75, 18.26], [-9.4, 11.45, 18.26], [-10.74, 10.91, 18.98], [-10.73, 9.27, 19.01], [-10.75, 8.75, 20.63], [-10.73, 7.09, 20.66], [-9.4, 10.82, 21.1], [-9.43, 9.32, 21.38], [-8.07, 8.59, 6.88], [-8.07, 7.11, 6.66], [-9.41, 6.56, 7.3], [-6.72, 9.27, 7.36], [-9.41, 8.72, 8.98], [-9.41, 7.09, 8.95], [-8.07, 6.56, 9.71], [-5.38, 9.27, 9.71], [-8.07, 8.73, 11.27], [-8.07, 7.08, 11.27], [-9.41, 6.55, 12.04], [-6.72, 9.27, 12.04], [-9.41, 8.73, 13.6], [-9.41, 7.08, 13.6], [-8.07, 6.55, 14.37], [-5.38, 9.27, 14.37], [-8.07, 8.73, 15.92], [-8.07, 7.08, 15.92], [-9.41, 6.55, 16.7], [-6.72, 9.27, 16.7], [-9.4, 8.74, 18.26], [-9.41, 7.08, 18.26], [-8.05, 10.9, 19.01], [-8.08, 9.27, 19.03], [-8.07, 8.72, 20.68], [-8.09, 7.07, 20.6], [-9.38, 6.39, 21.28], [-6.73, 9.24, 21.28], [-5.38, 4.23, 6.88], [-2.69, 7.11, 6.66], [-4.03, 6.56, 7.3], [-4.04, 4.9, 7.36], [-4.03, 8.72, 8.98], [-4.03, 7.09, 8.95], [-2.69, 6.56, 9.71], [-2.69, 4.9, 9.71], [-5.38, 4.37, 11.27], [-2.69, 7.08, 11.27], [-4.03, 6.55, 12.04], [-4.03, 4.9, 12.04], [-4.03, 8.73, 13.6], [-4.03, 7.08, 13.6], [-2.69, 6.55, 14.37], [-2.69, 4.9, 14.37], [-5.38, 4.37, 15.92], [-2.69, 7.08, 15.92], [-4.03, 6.55, 16.7], [-4.03, 4.9, 16.7], [-6.72, 4.37, 18.26], [-4.03, 7.08, 18.26], [-5.38, 6.53, 18.99], [-5.38, 4.9, 19.01], [-5.37, 4.37, 20.67], [-2.68, 7.08, 20.62], [-4.02, 6.42, 21.09], [-4.03, 4.94, 21.3], [-5.38, 8.59, 6.88], [-5.38, 7.11, 6.66], [-6.72, 6.56, 7.3], [-6.72, 4.9, 7.36], [-6.72, 8.72, 8.98], [-6.72, 7.09, 8.95], [-5.38, 6.56, 9.71], [-5.38, 4.9, 9.71], [-5.38, 8.73, 11.27], [-5.38, 7.08, 11.27], [-6.72, 6.55, 12.04], [-6.72, 4.9, 12.04], [-6.72, 8.73, 13.6], [-6.72, 7.08, 13.6], [-5.38, 6.55, 14.37], [-5.38, 4.9, 14.37], [-5.38, 8.73, 15.92], [-5.38, 7.08, 15.92], [-6.72, 6.55, 16.7], [-6.72, 4.9, 16.7], [-6.72, 8.74, 18.27], [-6.73, 7.08, 18.26], [-8.08, 6.53, 19.0], [-5.38, 9.26, 19.01], [-5.39, 8.73, 20.66], [-5.38, 7.07, 20.62], [-6.75, 6.41, 21.11], [-6.72, 4.91, 21.29], [-2.69, 4.23, 6.88], [-2.69, 2.74, 6.66], [-1.35, 6.56, 7.3], [-1.35, 4.9, 7.36], [-4.03, 4.35, 8.98], [-4.03, 2.72, 8.95], [-2.69, 2.19, 9.71], [0.0, 4.9, 9.71], [-2.69, 4.37, 11.27], [-2.69, 2.72, 11.27], [-1.34, 6.55, 12.04], [-1.34, 4.9, 12.04], [-4.03, 4.37, 13.6], [-4.03, 2.72, 13.6], [-2.69, 2.18, 14.37], [0.0, 4.9, 14.37], [-2.69, 4.37, 15.92], [-2.69, 2.72, 15.92], [-1.34, 6.55, 16.7], [-1.34, 4.9, 16.7], [-4.03, 4.38, 18.27], [-4.03, 2.72, 18.25], [-2.67, 6.54, 19.02], [-2.68, 4.9, 19.04], [-2.69, 4.39, 20.68], [-2.7, 2.72, 20.61], [-1.35, 6.49, 21.35], [-1.34, 4.92, 21.4], [-10.76, 12.96, 6.88], [-10.76, 11.48, 6.66], [1.34, 2.2, 7.3], [-12.1, 9.27, 7.36], [1.34, 4.35, 8.98], [1.34, 2.72, 8.95], [-10.76, 10.93, 9.71], [-10.75, 9.27, 9.71], [-10.75, 13.1, 11.27], [-10.75, 11.45, 11.27], [-12.1, 10.92, 12.04], [-12.1, 9.27, 12.04], [1.34, 4.37, 13.6], [1.34, 2.72, 13.6], [-10.75, 10.92, 14.37], [-10.75, 9.27, 14.37], [-10.75, 13.1, 15.92], [-10.75, 11.45, 15.92], [-12.1, 10.92, 16.7], [-12.1, 9.27, 16.7], [1.34, 4.38, 18.26], [1.35, 2.72, 18.26], [-0.01, 2.17, 18.97], [-0.01, 0.55, 18.99], [0.0, 0.04, 20.64], [-10.74, 11.48, 20.6], [-12.1, 10.84, 21.06], [-12.08, 9.35, 21.18], [-0.0, 4.23, 6.88], [-0.0, 2.74, 6.66], [-1.35, 2.2, 7.3], [1.34, 4.9, 7.36], [-1.34, 4.35, 8.98], [-1.35, 2.72, 8.95], [-0.0, 2.19, 9.71], [0.0, 0.54, 9.71], [0.0, 4.37, 11.27], [0.0, 2.72, 11.27], [-1.34, 2.18, 12.04], [1.34, 4.9, 12.04], [-1.34, 4.37, 13.6], [-1.34, 2.72, 13.6], [0.0, 2.18, 14.37], [0.0, 0.53, 14.37], [0.0, 4.37, 15.92], [0.0, 2.72, 15.92], [-1.34, 2.18, 16.7], [1.34, 4.9, 16.7], [-1.35, 4.38, 18.26], [-1.35, 2.72, 18.26], [-2.71, 2.18, 19.01], [-0.01, 4.91, 19.02], [-0.01, 4.41, 20.65], [-0.01, 2.75, 20.6], [-1.35, 2.05, 21.08], [1.34, 4.94, 21.27], [-2.25, 7.21, 41.15], [-4.73, 6.73, 41.43], [-5.27, 8.38, 40.13], [-4.57, 5.05, 39.98], [-6.41, 4.93, 38.86], [-7.0, 7.41, 38.49], [-3.42, 8.17, 36.63], [-2.81, 5.66, 36.27], [-5.47, 8.62, 35.12], [-4.41, 4.83, 35.01], [-8.14, 6.07, 33.88], [-5.64, 6.57, 33.54], [-2.05, 7.3, 31.59], [-4.56, 6.8, 31.25], [-5.3, 8.47, 30.11], [-4.57, 4.97, 30.02], [-6.39, 4.93, 28.86], [-7.01, 7.43, 28.5], [-3.43, 8.14, 26.58], [-2.87, 5.61, 26.2], [-5.45, 8.79, 25.0], [-4.41, 4.72, 24.88], [-8.37, 6.27, 23.73], [-5.83, 6.54, 23.9], [-6.73, 10.12, 41.15], [-9.22, 9.64, 41.43], [-9.75, 11.29, 40.13], [-9.05, 7.96, 39.98], [-10.89, 7.84, 38.86], [-11.48, 10.32, 38.49], [-7.9, 11.08, 36.63], [-7.29, 8.57, 36.27], [-9.95, 11.53, 35.12], [-8.89, 7.74, 35.01], [-12.62, 8.98, 33.88], [-10.12, 9.48, 33.54], [-6.53, 10.21, 31.59], [-9.04, 9.71, 31.25], [-9.78, 11.38, 30.11], [-9.05, 7.89, 30.02], [-10.87, 7.84, 28.86], [-11.49, 10.34, 28.5], [-7.89, 11.04, 26.67], [-7.19, 8.62, 26.27], [-9.96, 11.51, 25.23], [-8.87, 7.81, 25.12], [-12.75, 8.82, 23.84], [-10.26, 9.4, 23.74], [2.23, 4.3, 41.15], [-0.25, 3.82, 41.43], [-0.79, 5.47, 40.13], [-0.09, 2.14, 39.98], [-1.93, 2.02, 38.86], [-2.52, 4.5, 38.49], [1.06, 5.26, 36.63], [1.67, 2.74, 36.27], [-0.99, 5.71, 35.12], [0.08, 1.92, 35.01], [-3.66, 3.16, 33.88], [-1.16, 3.66, 33.54], [2.43, 4.38, 31.59], [-0.07, 3.89, 31.25], [-0.82, 5.56, 30.11], [-0.09, 2.06, 30.02], [-1.91, 2.02, 28.86], [-2.53, 4.52, 28.5], [1.1, 5.25, 26.61], [1.6, 2.74, 26.28], [-0.98, 5.77, 25.15], [0.08, 1.87, 24.93], [-3.74, 3.02, 23.67], [-1.23, 3.74, 23.67]], "largest_force_eV_per_A": 0.039}, "run_times": ["structure search with the learned potential PET-MAD and D3 (268 atoms): 678 s on 16 vCPUs (AMD EPYC).", "r²SCAN+rVV10 potentials and edges of a bulk crystal in our DFT code, 2 runs (4 to 12 atoms): 3 to 7 s each on 16 vCPUs (AMD EPYC).", "HSE06 band edges of a bulk crystal in our DFT code, 2 runs (4 to 12 atoms): 4 to 13 s each on 16 vCPUs (AMD EPYC).", "r²SCAN+rVV10 relaxation of a slab in our DFT code, 3 runs (72 to 268 atoms): 65 to 2,112 s each on 16 vCPUs (Intel Xeon).", "r²SCAN+rVV10 single point of a slab in our DFT code, 3 runs (72 to 268 atoms): 79 to 235 s each on 16 vCPUs (AMD EPYC, Intel Xeon)."]}